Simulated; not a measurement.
{"formula": "Ti2V2Zn", "space_group": "I4/mmm", "property": "magnetocrystalline anisotropy and orbital moments", "method": {"name": "r²SCAN with spin–orbit coupling, in the projected form, by second variation, summed by tetrahedra", "program": "dft", "known_error": "On 20 ferromagnetic metals in our tests, given their measured structures and orders, it had the measured easy direction for 16 and the anisotropy constant within a factor of two for 10, but another order can reverse its sign. r²SCAN has no unique form for spins that can tilt. On 60 random magnets with small cells, in the DFT code but with smearing, older PAW data and coarser k-meshes, the spin–orbit part in its multicollinear form, which we trust less, differed from the projected form's by a median of 21%, and had the other sign for 6. In the projected form, second variation came within 10% of self-consistent runs for 56 of the 58 of those that had both."}, "notes": ["In the calculated order, spins are opposed in half of the V–V pairs at 2.60 Å and in all at 3.11 Å. The real crystal's pattern can be another.", "The anisotropy is for 0 K, and includes the dipolar energy. We haven't tested the orbital moments against measurements.", "The remaining notes are on the crystal's structure and ground state.", "r²SCAN can give a metal moments that are too large, or that the real one lacks, and can choose the wrong order."], "caution": "The crystal's structure or ground state is in some doubt; see the notes after the results.", "structure": {"cell": {"a": 3.115, "c": 15.575}, "sites": [["Ti", "4e", 0, 0, 0.3959], ["V", "4e", 0, 0, 0.2054], ["Zn", "2a", 0, 0, 0]], "relaxed_in": "r²SCAN", "starting_structure": "a guess, made by putting other elements into another crystal's structure, and relaxing or resizing it with learned potentials"}, "values": {"anisotropy_constant_MJ_per_m3": 0.023, "anisotropy_energy_meV_per_magnetic_atom": 0.0054, "easy_axis": "c", "hard_axis": "[1 −1 0]", "direction_is_clear_of_the_k_point_error": true, "orbital_moments_μB": {"spins along c": {"Ti": -0.007, "V": -0.014}, "spins along [110]": {"Ti": -0.006, "V": -0.014}}}, "ground_state": {"method": "r²SCAN", "program": "dft", "energy_above_hull_meV_per_atom": 13, "magnetic_order": "antiferromagnetic"}, "notes_on_the_results": {"notes": ["Spin–orbit coupling is added to the collinear state by second variation. In r²SCAN the spin moments within atomic spheres are Ti ±0.32, V ±1.14 μB. The magnetic atoms are taken to be those of V.", "The easiest direction is c. Spins along [110] cost 0.0054 meV per magnetic atom more, and along [1 −1 0], the hardest, 0.0099. The barrier between the first two is K = 0.0229 MJ/m³, to within about 0.0014 from the k-points and how they are summed. The order has less symmetry than the crystal, and this is for the domain whose spins are reversed by the shortest step along [1 −1 1] and kept by that along [111].", "In meV per magnetic atom, the energy along [110] less that along c is made of +0.0043 from spin–orbit coupling in second variation with smearing, +0.0002 from removing the smearing and +0.0009 from the dipolar fields between the atoms (without a sample's shape). Half the change in each element's spin–orbit energy is Ti +0.0073, V −0.0037, Zn +0.0008. That splits what two elements cause together equally between them, and would add up to the first part if second order were exact.", "Orbital moments are means over a site's atoms, projected on orthogonalised (Löwdin) atomic orbitals, in second variation, and positive where parallel to the atom's spin.", "The dipolar part is summed over the spin density of the run without spin–orbit coupling. It leaves out each atom's field on itself, taking an atom to be all the points that lie nearest to it. With touching spheres as the atoms, it would be +0.0011 meV per magnetic atom, in place of +0.0009.", "In its projected form, r²SCAN sees the spin density only along the direction that is being tested, so a tilt of the spins away from that direction has no exchange field.", "The finest k-mesh has 2,304 points. The directions' energies are summed on it by tetrahedra, which have no smearing but converge more slowly with the k-mesh. The density, the spin and orbital moments and the elements' shares have a Gaussian smearing of 0.1 eV. The PAW data and the cutoff, of 429 eV, are the defaults of the DFT code.", "The remaining notes are on the crystal's structure and ground state.", "In its magnetic order, a distortion strains the crystal by up to 1.2%, which is averaged out in the structure that is given."]}, "run_times": {"this_property": ["r²SCAN single point (10 atoms, 288 k-points, spin-polarised): 27 s on 4 vCPUs (Intel Xeon).", "NumPy and SciPy, dipolar sum over the spin density: 5 s on 4 vCPUs (Intel Xeon).", "r²SCAN single point with force-theorem magnetic anisotropy, continued from the converged state (10 atoms, 288 k-points, 2,304-point k-mesh for the non-self-consistent bands, spin-polarised): 5.2 min on 4 vCPUs (Intel Xeon).", "Together these used 23 vCPU-minutes."]}}